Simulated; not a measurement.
{"reaction": "Nb(CH3)3Cl2 + SiH2 → Nb(SiH2CH3)(CH3)2Cl2", "what": "Insertion in the gas: SiH2 inserts into the Nb–CH3 bond.", "about": "One reaction of two uncharged molecules in the gas. The first is a precursor for atomic layer or chemical vapour deposition, a fragment of one or the product of its earlier exchanges, and the other a co-reactant, etchant, by-product or radical that it may meet. Such reactions run where doses overlap, and are only analogues of those on a surface. The reaction was listed by rule, so the same pair may react faster in another way, and its molecules may never have been made. Each is taken as a monomer, though some, such as BH3 and many of Al's, dimerise. Formulas show which atoms are joined, and no multiple bonds.", "method": {"program": "PySCF 2.15.1, in Gaussian basis sets with density fitting. Elements beyond Kr have scalar-relativistic core potentials, and lighter ones no relativity.", "search": "The learned potential OrbMol-v2 searched each molecule's shapes, conformers and spins. It sought the path from random guesses with the bonds half made, and by drawing the free molecules together, and followed each saddle down on both sides. Isomers of one complex are taken to interconvert freely.", "structures": "The lowest few forms of each molecule and the lowest path's saddles were relaxed in ωB97X-D3(BJ), in def2-TZVP with def2-SVP on C and H. So were that path's intermediates, and the reactants' complex and the deepest one where the potential binds them by over 34 kJ/mol, in one whole spin. That functional also gave the harmonic vibrations (by finite differences), the dipoles, the Mayer bond orders and the Hirshfeld charges, whose free atoms are spherical, spin-restricted Hartree–Fock ones.", "energies": "Single points on those structures in def2-TZVPD, with no counterpoise correction. ωB97M-V is the main method, and each molecule has the spin that is lowest in it. Open shells are unrestricted, and so is a singlet saddle, pair's complex or molecule with a partly filled d shell, where ωB97X-D3(BJ) finds that lower. Those states were tested for stability only in that functional, from which the others start. The d⁰ molecules of Cr, Ru and Os were tested too, unless a doubt says otherwise, but are taken as open shells only where all four functionals prefer that by 8 kJ/mol or more, since exact exchange favours it. Other singlet molecules are restricted and untested. r²SCAN has no exact exchange, and usually puts barriers too low. Spin–orbit coupling is left out, but for the levels of free O, OH and halogen atoms, which are from separate first-order PBE0 runs in our DFT code.", "CCSD(T)": "On restricted Hartree–Fock orbitals with a frozen core, in def2-TZVPP, plus MP2's change on going to def2-QZVPP. It isn't extrapolated to a complete basis. Transition metals' outer s and p shells, and the d shells of Ga to Br and In to I, are correlated in these valence bases with no counterpoise correction, which overbinds their saddles and complexes (by up to 26 kJ/mol, or 39%, in a few tests in MP2).", "thermal_terms": "Ideal gases at 1 bar, of rigid rotors with unscaled harmonic vibrations, each in one conformer. The entropy of modes under about 100 cm⁻¹ is damped by Grimme's formula. All the methods share these terms.", "rates": "Transition-state theory from the free reactants over each saddle, with Eckart's tunnelling. That is in series with their meeting, as hard spheres 5 Å across, and with the products' parting, by detailed balance with such a meeting (or for a single product, with its falling apart at kT/h). They're forward rates, in the limit of high pressure, with any complex in a steady state. An error of 10 kJ/mol changes one eightfold at 300 °C. The shared entropies' error can be tenfold too, and isn't in the spread."}, "known_errors": ["Against measurements on small molecules, ωB97M-V missed three of our five marks. Its reaction enthalpies are off by 7 kJ/mol on average (8%) in 27 cases with no transition metal, which passed, and by 20 (24%) in 14 with one, which missed. Its 16 rates of abstraction are off threefold on average, which passed. Its 12 other rates are off twentyfold, and their changes between like cases by 106%, which missed. The worst are its only two of transition metals: Ti(NMe2)4 with NH3 is ten million times too slow, for no known reason, and Fe(CO)4 with H2, which changes spin, 20,000 times too fast. Its 20 activation energies are off by 7 kJ/mol (42%), which missed. In that order CCSD(T), which lacks that Ti case, is off by 6%, 16%, elevenfold, eightfold and 21%. Four more cases have no calculated rate. Nearly all the rates are of silanes and germanes, and none is of Mo, W, Ru, Rh or Ir, nor of an exchange between centres, a silylation, an addition to an oxo or a transfer of O.", "In 47 random cases with a rate, most of them small, a separate search from other random starts gave one over ten times higher in 1 (2%), by 300,000 times, and over ten times lower in 2.", "DFT refines only the potential's lowest saddle for a stage, unless that fails. "], "molecules": {"Nb(CH3)3Cl2": {"spin": "singlet", "reacting_bonds": ["Nb–C 2.13 Å, order 1.13"], "charges_e": ["Nb +0.79"], "dipole_D": 0.05, "symmetry_number": 6}, "SiH2": {"spin": "singlet", "dipole_D": 0.27, "symmetry_number": 2}, "Nb(SiH2CH3)(CH3)2Cl2": {"spin": "singlet", "reacting_bonds": ["Nb–Si 2.55 Å, order 0.95", "Si–C 1.88 Å, order 1.11"], "charges_e": ["Nb +0.65", "Si +0.17"], "dipole_D": 0.25, "symmetry_number": 1}}, "the_parted_bond_in_the_product": "Nb–C 3.50 Å, order 0.03", "reaction_enthalpy_at_298_K_kJ_mol": {"ωB97M-V": -238.0, "PW6B95-D3(BJ)": -247.4, "PBE0-D3(BJ)": -257.7, "r²SCAN-D4": -250.6, "CCSD(T)": -240.5, "range": "19.7 kJ/mol, 8% of their mean size", "signs": "agree"}, "of_which_zero_point_kJ_mol": 22.9, "reaction_entropy_at_298_K_J_mol_K": -167.4, "ωB97M-V_reaction_free_energy_at_1_bar_kJ_mol": {"100 °C": -175.9, "200 °C": -159.6, "300 °C": -143.6, "400 °C": -127.7}, "paths": [{"whole_spin": "singlet", "tries": 152, "path": "The lowest that one search found. A lower one may exist.", "another_search": "Those tries were in two searches, and the other's path is 5.4 powers of ten slower at 300 °C in ωB97M-V.", "stages": [{"no_barrier": "On the potential the free reactants can fall together into the product with no barrier. ωB97X-D3(BJ) single points at 21 places on that approach, from +24 to -279 kJ/mol over those molecules in their lowest spins, show none over 4 kJ/mol, though one between two of them wouldn't show, and that functional and basis tend to bind more than ωB97M-V does."}]}], "rates": {"caution": "Some of these results are doubtful; see the notes after them.", "no_saddle": "The methods enter only by the reaction's free energy, so their agreement says nothing of the rate's error.", "°C": [100, 200, 300, 400], "log10_rate_constant_cm3_per_molecule_and_s": {"hard spheres": [-9.4, -9.3, -9.3, -9.2]}, "ωB97M-V_log10_chance_per_collision": [0.0, 0.0, 0.0, 0.0], "ωB97M-V_limited_at_300_°C_by": "the reactants' meeting, so this is only a ceiling, and the need to line up can make the real rate far lower", "notes_on_the_results": {"caution": ["The other search's path has a saddle, whose enthalpy in ωB97M-V is +8 kJ/mol over the free reactants, and gives a log10 rate constant of -14.7 at 300 °C. The path here may go through as narrow a pass, whose entropy its ceiling leaves out, so the real rate may be as low as that."]}}, "doubts": ["A single product has to lose its energy in collisions, so at a reactor's low pressure the rate can be far lower, or the product may fall apart in another way.", "Some of these results are doubtful; see the notes after them."], "notes_on_the_results": {"doubts": ["The other search's path has a saddle, whose enthalpy in ωB97M-V is +8 kJ/mol over the free reactants, and gives a log10 rate constant of -14.7 at 300 °C. The path here may go through as narrow a pass, whose entropy its ceiling leaves out, so the real rate may be as low as that."]}, "run_times": ["search over shapes, conformers and spins, with the learned potential OrbMol-v2, 3 runs (3 to 18 atoms): 13 to 82 s each on 4 vCPUs (AMD EPYC, Intel Xeon).", "ωB97X-D3(BJ) relaxations and vibrations, and single points in four functionals, in PySCF, 2 runs (15 to 18 atoms): 662 to 1,337 s each on 8 vCPUs (AMD EPYC).", "ωB97X-D3(BJ) relaxations and vibrations, and single points in four functionals, in PySCF (3 atoms): 13 s on 4 vCPUs (AMD EPYC).", "search for a reaction's path, with the learned potential OrbMol-v2, 2 runs (18 atoms): 649 to 791 s each on 16 vCPUs (AMD EPYC).", "ωB97X-D3(BJ) saddle search and vibrations, and single points in four functionals, in PySCF (18 atoms): 3,687 s on 8 vCPUs (AMD EPYC).", "ωB97X-D3(BJ) relaxation of a complex, in PySCF, 2 runs (18 atoms): 742 to 921 s each on 8 vCPUs (AMD EPYC, Intel Xeon).", "CCSD(T) in a triple-zeta basis, and MP2 in that and a quadruple-zeta one, in PySCF, 2 runs (18 atoms): 4,521 to 6,121 s each on 32 vCPUs (AMD EPYC).", "ωB97X-D3(BJ) single points along a path, in PySCF (18 atoms): 298 s on 8 vCPUs (AMD EPYC).", "CCSD(T) in a triple-zeta basis, and MP2 in that and a quadruple-zeta one, in PySCF (15 atoms): 2,659 s on 16 vCPUs (Intel Xeon).", "CCSD(T) in a triple-zeta basis, and MP2 in that and a quadruple-zeta one, in PySCF (3 atoms): 7 s on 4 vCPUs (AMD EPYC)."]}